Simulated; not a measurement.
{"material": "Cc Cu₂SiSe₃(010) on P2₁/m ZrSe₃(001)", "family": "junctions of semiconductors and insulators", "design": {"substrate": "ZrSe3", "film": "Cu2SiSe3", "fit": 1}, "method": "One abrupt interface between two stoichiometric slabs in vacuum, at 0 K, with the film strained to the substrate. Indices are on the axes of each space group's standard setting. Each crystal was relaxed beforehand in r²SCAN+rVV10 in VASP. The learned potential PET-MAD ranked its faces and endings, and with D3 chose the arrangement, and but for magnetic metals and some other magnets set the film's thinning and inner displacements and each slab's far face, which DFT holds as they are. r²SCAN+rVV10 in our DFT code (PAW, 480 eV, dipole correction) relaxed up to 6 Å on each side of the interface, and the same atoms of each slab alone, for up to three pairs of endings. The values are those of the pair with the highest work of separation less the cost of its two cuts, which is the potential's less what the bare slabs gain in DFT. Band edges are those of the unstrained bulk crystals in HSE06, plus any spin–orbit shift from r²SCAN in VASP, lined up by the atoms' potentials in each slab's middle, and followed to the interface along any field there.", "check_against_measurements": {"summary": "The valence offsets were compared with published measurements on 103 pairs, whatever face was measured, and the conduction offsets on 40, many of them derived from measured gaps. They were 0.91 and 0.93 eV off (root mean square). Half of the valence offsets were within 0.38 eV, but 19 missed by over 1 eV, and the worst by 3.9 eV. Sorted afterwards, those with a face that is said to be made neutral by a partly filled plane, or with a warning of a field, did no better than predicting no change, and those with a gap of over 6 eV were about 1.2 eV off. The work and the dipole are unchecked. About a fifth of the library was added after this comparison: most of its magnets, ordered alloys and semimetals, every crystal of over 24 atoms, and those with Pr, Nd or a noble gas.", "properties": {"valence offset": {"bar": "missed, with a mean error in a change of 0.92 eV, against a bar of 0.35 and 1.76 for predicting no change", "least_change_taken_as_resolved": "0.95 eV"}, "conduction offset": {"bar": "missed, with a mean error in a change of 0.70 eV, against a bar of 0.35 and 1.42 for predicting no change", "least_change_taken_as_resolved": "0.95 eV"}}}, "known_limit": "Our DFT code often warns that a k-mesh, which is shifted off Γ, lacks the crystal's symmetry. For 107 bulk crystals with that warning, the HSE06 gaps were within 0.1 eV of VASP's. Its effect on the slabs is untested.", "warnings": ["Nothing tests how far the two crystals would react in time, or whether this interface could be grown. Other faces, endings or oxygen contents can give very different values."], "caution": "Some of these results are doubtful; see the notes after them.", "substrate": {"formula": "ZrSe3", "space_group": "P2_1/m", "lattice_lengths_A": [5.418, 3.761, 9.544], "face": "(001)", "cells_in_the_ending": 1, "outer_planes_before_relaxing": "Se₂, Zr at 1.7 Å, Se at 2.6 Å", "on_the_relaxed_bare_face": "each element's outermost atom lies at a depth of 0.0 Å for Se and 1.6 Å for Zr", "hse06_gap_eV": 0.95, "r2scan_rvv10_gap_without_spin_orbit_coupling_eV": 0.56, "spin_orbit_coupling_included": true, "bare_ionisation_energy_eV": 5.7, "bare_electron_affinity_eV": 4.75}, "film": {"formula": "Cu2SiSe3", "space_group": "Cc", "lattice_lengths_A": [6.653, 11.686, 6.659], "face": "(010)", "cells_in_the_ending": 1, "outer_planes_before_relaxing": "CuSiSe₂, Cu₂Se₂ at 2.0 Å", "on_the_relaxed_bare_face": "each element's outermost atom lies at a depth of 0.0 Å for Se, 1.1 Å for Si and 1.1 Å for Cu", "note": "The lattice lengths are the unstrained crystal's, and the bare levels the strained film's.", "hse06_gap_eV": 1.41, "r2scan_rvv10_gap_without_spin_orbit_coupling_eV": 0.71, "spin_orbit_coupling_included": true, "bare_ionisation_energy_eV": 5.53, "bare_electron_affinity_eV": 4.12}, "fit": "1 cell of Cu₂SiSe₃(010) on 2 of ZrSe₃(001), with [100] along [1-10], in 40.8 Å² and 96 atoms; the film is strained by +0.3% and −3.3% in the plane and +0.9% along its normal", "values": {"valence_offset_eV": 0.03, "conduction_offset_eV": 0.5, "work_of_separation_J_per_m2": 0.22, "shortest_distance_across_A": 2.77, "interface_dipole_eV": -0.13, "alignment": "between types I and II, as the two valence edges are nearly level"}, "standard_errors": {}, "definitions": {"valence_offset_eV": "The film's valence edge less the substrate's.", "conduction_offset_eV": "The film's conduction edge less the substrate's.", "work_of_separation_J_per_m2": "The energy to part the interface into two relaxed slabs, with the film still strained.", "shortest_distance_across_A": "The shortest distance between an atom of the substrate and one of the film.", "interface_dipole_eV": "How far joining raises the film's levels against the substrate's, from where a common vacuum level puts them."}, "search": ["the learned potential PET-MAD, with D3's dispersion, relaxed 32 placings, and has a work of separation of 0.33 J/m² for this one", "ZrSe₃ ends, before relaxing and in one cell of its face, in Se₂, Zr at 1.7 Å, Se at 2.6 Å", "Cu₂SiSe₃ ends, before relaxing and in one cell of its face, in CuSiSe₂, Cu₂Se₂ at 2.0 Å"], "other_endings": [], "bonding": "shortest distance across 2.77 Å (Si–Se, the film's atom first); contacts within 1.17 times their covalent radii and 0.7 Å of both atoms' shortest: none", "structure": {"cell_A": [[3.761, 5.418, 0.0], [-3.761, 5.418, 0.0], [0.0, 0.0, 64.0]], "symbols": "Se Se Zr Se Se Zr Se Se Se Se Zr Se Se Zr Se Se Se Se Zr Se Se Zr Se Se Se Se Zr Se Se Zr Se Se Se Se Zr Se Se Zr Se Se Se Se Zr Se Se Zr Se Se Se Se Si Cu Se Cu Cu Se Cu Si Se Se Se Se Si Cu Se Cu Cu Se Cu Si Se Se Se Se Si Cu Se Cu Cu Se Cu Si Se Se Se Se Si Cu Se Cu Cu Se Cu Si Se Se", "substrate_atoms": 48, "positions_from_the_learned_potential_A": [[0.94, 5.23, 7.13], [0.93, 2.16, 7.16], [-0.94, 6.4, 8.78], [-0.94, 9.11, 9.77], [-2.82, 6.4, 10.76], [0.94, 3.69, 11.75], [-0.94, 7.91, 13.35], [2.82, 4.84, 13.41], [-2.82, 6.47, 16.59], [0.94, 3.41, 16.65], [-0.94, 7.63, 18.25], [2.82, 4.92, 19.22], [0.94, 2.21, 20.24], [0.94, 4.92, 21.21], [-0.94, 9.14, 22.82], [-0.94, 6.08, 22.87], [0.94, 2.29, 26.05], [0.94, 4.64, 26.11], [-0.94, 8.86, 27.71], [-0.94, 6.15, 28.69], [0.94, 3.44, 29.71], [-2.8, 6.13, 30.67], [2.83, 5.05, 32.55], [-0.95, 7.42, 32.12], [-2.82, 5.23, 7.13], [0.93, 7.57, 7.16], [2.82, 6.4, 8.78], [-0.94, 3.69, 9.77], [0.94, 6.4, 10.76], [0.94, 9.11, 11.75], [-0.94, 2.49, 13.35], [-0.94, 4.84, 13.41], [0.94, 6.47, 16.59], [0.94, 8.83, 16.65], [-0.94, 2.21, 18.25], [-0.94, 4.92, 19.22], [0.94, 7.63, 20.24], [-2.82, 4.92, 21.21], [-0.94, 3.72, 22.82], [2.82, 6.08, 22.87], [0.94, 7.71, 26.05], [-2.82, 4.64, 26.11], [-0.94, 3.45, 27.71], [2.82, 6.14, 28.71], [0.95, 8.86, 29.71], [0.92, 6.13, 30.67], [-0.93, 5.09, 32.47], [-0.94, 1.97, 32.17], [2.83, 5.88, 56.87], [-0.84, 5.77, 56.71], [1.01, 6.74, 55.97], [-2.78, 6.7, 55.77], [0.92, 8.55, 54.67], [2.85, 4.78, 54.74], [-0.95, 4.64, 54.59], [0.99, 3.19, 54.42], [1.05, 7.33, 52.63], [0.87, 1.89, 52.61], [2.91, 5.86, 52.59], [-0.95, 5.95, 52.53], [0.93, 3.25, 50.67], [1.02, 8.56, 50.6], [-1.03, 4.58, 50.6], [2.92, 4.61, 50.57], [-0.9, 5.86, 48.75], [0.98, 1.88, 48.71], [0.98, 7.29, 48.59], [2.86, 5.86, 48.55], [-0.84, 4.61, 46.73], [2.73, 4.58, 46.7], [1.02, 3.15, 46.7], [0.93, 8.67, 46.63], [2.82, 5.96, 44.78], [-0.86, 5.85, 44.71], [0.85, 7.29, 44.7], [1.04, 1.9, 44.67], [0.98, 8.57, 42.86], [2.86, 4.59, 42.82], [-0.9, 4.58, 42.69], [0.98, 3.15, 42.66], [1.04, 7.32, 40.84], [0.85, 1.87, 40.81], [2.9, 5.86, 40.8], [-0.95, 5.96, 40.73], [0.93, 3.25, 38.89], [0.99, 8.59, 38.86], [-1.03, 4.58, 38.81], [2.91, 4.66, 38.72], [-0.89, 5.9, 37.01], [0.95, 1.87, 36.94], [1.01, 7.34, 36.86], [2.84, 5.85, 36.68], [-0.94, 4.31, 35.29], [2.83, 4.3, 35.03], [0.99, 3.06, 34.89], [0.91, 8.47, 34.81]], "relaxed_positions_A": [[0.94, 5.23, 7.13], [0.93, 2.16, 7.16], [-0.94, 6.4, 8.78], [-0.94, 9.11, 9.77], [-2.82, 6.4, 10.76], [0.94, 3.69, 11.75], [-0.94, 7.91, 13.35], [2.82, 4.84, 13.41], [-2.82, 6.47, 16.59], [0.94, 3.41, 16.65], [-0.94, 7.63, 18.25], [2.82, 4.92, 19.22], [0.94, 2.21, 20.24], [0.94, 4.92, 21.21], [-0.94, 9.14, 22.82], [-0.94, 6.08, 22.87], [0.94, 2.29, 26.05], [0.94, 4.64, 26.11], [-0.94, 8.86, 27.71], [-0.94, 6.15, 28.67], [0.94, 3.45, 29.7], [-2.8, 6.15, 30.66], [2.82, 5.08, 32.52], [-0.94, 7.44, 32.1], [-2.82, 5.23, 7.13], [0.93, 7.57, 7.16], [2.82, 6.4, 8.78], [-0.94, 3.69, 9.77], [0.94, 6.4, 10.76], [0.94, 9.11, 11.75], [-0.94, 2.49, 13.35], [-0.94, 4.84, 13.41], [0.94, 6.47, 16.59], [0.94, 8.83, 16.65], [-0.94, 2.21, 18.25], [-0.94, 4.92, 19.22], [0.94, 7.63, 20.24], [-2.82, 4.92, 21.21], [-0.94, 3.72, 22.82], [2.82, 6.08, 22.87], [0.94, 7.71, 26.05], [-2.82, 4.64, 26.11], [-0.94, 3.45, 27.71], [2.82, 6.14, 28.69], [0.94, 8.87, 29.7], [0.92, 6.15, 30.66], [-0.94, 5.09, 32.43], [-0.94, 2.01, 32.13], [2.82, 5.89, 56.94], [-0.85, 5.79, 56.79], [0.99, 6.75, 56.05], [-2.8, 6.72, 55.85], [0.91, 8.57, 54.74], [2.83, 4.79, 54.82], [-0.96, 4.66, 54.67], [0.98, 3.21, 54.49], [1.04, 7.34, 52.71], [0.86, 1.9, 52.68], [2.9, 5.87, 52.67], [-0.96, 5.96, 52.61], [0.92, 3.27, 50.75], [1.0, 8.58, 50.68], [-1.04, 4.59, 50.68], [2.91, 4.63, 50.65], [-0.91, 5.87, 48.83], [0.97, 1.89, 48.79], [0.97, 7.31, 48.67], [2.85, 5.87, 48.63], [-0.85, 4.62, 46.81], [2.72, 4.59, 46.78], [1.01, 3.16, 46.78], [0.92, 8.68, 46.71], [2.8, 5.98, 44.86], [-0.88, 5.87, 44.79], [0.84, 7.3, 44.78], [1.03, 1.92, 44.75], [0.97, 8.58, 42.93], [2.85, 4.6, 42.9], [-0.91, 4.6, 42.77], [0.97, 3.16, 42.73], [1.03, 7.33, 40.92], [0.84, 1.89, 40.89], [2.89, 5.87, 40.88], [-0.96, 5.97, 40.81], [0.92, 3.25, 38.95], [0.99, 8.58, 38.91], [-1.04, 4.59, 38.89], [2.9, 4.63, 38.84], [-0.9, 5.9, 37.06], [0.93, 1.87, 36.98], [1.01, 7.33, 36.9], [2.83, 5.83, 36.79], [-0.93, 4.22, 35.47], [2.84, 4.25, 35.16], [0.99, 3.02, 34.92], [0.92, 8.46, 34.84]], "largest_force_eV_per_A": 0.053}, "notes_on_the_results": {"warnings": ["The joined cell has next to no gap in r²SCAN, so the offsets depend on how the states there are filled."]}, "run_times": ["structure search with the learned potential PET-MAD and D3 (96 atoms): 123 s on 16 vCPUs (AMD EPYC).", "r²SCAN+rVV10 potentials and edges of a bulk crystal in our DFT code, 2 runs (8 to 12 atoms): 10 to 14 s each on 16 vCPUs (AMD EPYC).", "HSE06 band edges of a bulk crystal in our DFT code, 2 runs (8 to 12 atoms): 9 to 31 s each on 16 vCPUs (AMD EPYC).", "r²SCAN+rVV10 relaxation of a slab in our DFT code, 3 runs (48 to 96 atoms): 128 to 907 s each on 16 vCPUs (Intel Xeon).", "r²SCAN+rVV10 single point of a slab in our DFT code, 3 runs (48 to 96 atoms): 29 to 307 s each on 16 vCPUs (AMD EPYC, Intel Xeon)."]}